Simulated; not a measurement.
{"series": "Adsorption of the compounds MCl4 on Ru(0001), with a quarter layer of O in hcp hollows (2×2), beyond DFT", "what_changes": "the central atom M", "about": "These values are gathered from the members' own records, and the series may have further members that aren't given here. A pair of members is compared in the methods that have both. The methods disagree on it if two put it in opposite orders, each by more than any stated margin, and it's otherwise too close to tell if one is within that margin. Signs are counted likewise. A percentage is null where the mean size is within the margin. Agreement between methods doesn't show that they're right.", "quantities": [{"quantity": "adsorption energy, in eV", "methods_and_checks": ["Plane-wave PAW DFT, with one adsorbate in a periodic slab's cell. A learned potential proposed the poses, r²SCAN+rVV10 relaxed the best, and the other functionals took its lowest structure, which they relaxed again on metals and left as it was elsewhere, so another form may be lower in them. Each value is for the lowest structure found in which the adsorbate stays whole, counted from the clean slab and the free adsorbate, and is negative for binding. A member that reacted in every start, or in effect in its lowest structure, is missing. Reactions weren't searched for and no barrier was calculated, so a member with no remark on a lower product may be only metastable too. Members can also differ in their cell, as each one's coverage shows, and unlike surfaces in their slab's thickness and in how fully they're ended. The methods beyond DFT are single points on r²SCAN+rVV10's structures. The RPA takes the whole slab and PBEsol's orbitals, and rSE adds renormalised single excitations. A CCSD(T)-corrected value is RPA+rSE's on the slab, or failing that r²SCAN+rVV10's, plus CCSD(T)'s difference from it on a capped cluster."], "members": [{"member": "SiCl4", "note": "1.0 per nm²; Cl bonded to the surface's Ru at 2.61 Å; the search also met a lower product of a reaction, at -2.98 eV in r²SCAN+rVV10; in r²SCAN+rVV10 its class is unchecked against measurements; in RPA its class is unchecked against measurements", "RPA": -0.55, "r²SCAN+rVV10": -0.79, "rev-vdW-DF2": -0.62, "vdW-DF2": -0.48}, {"member": "TiCl4", "note": "1.0 per nm²; Ti bonded to the surface's O at 1.71 Å, with 1 Ti–Cl bond much stretched, with 2 Ru–O bonds of the slab opened; the search also met a lower product of a reaction, at -3.48 eV in r²SCAN+rVV10; in r²SCAN+rVV10 its class is unchecked against measurements; its own record has a doubt; in RPA its class is unchecked against measurements", "RPA": -2.55, "r²SCAN+rVV10": -2.87, "rev-vdW-DF2": -2.47, "vdW-DF2": -1.59}, {"member": "HfCl4", "note": "1.0 per nm²; Hf bonded to the surface's O at 2.01 Å; in r²SCAN+rVV10 its class is unchecked against measurements; in RPA its class is unchecked against measurements", "RPA": -2.41, "r²SCAN+rVV10": -2.81, "rev-vdW-DF2": -2.34, "vdW-DF2": -1.65}], "agreement": {"margin": 0.05, "all methods": {"on_each_member's_sign": {"agree": 3, "disagree": 0}, "on_each_pair's_order": {"agree": 2, "disagree": 1}}, "r²SCAN+rVV10 against RPA": {"on_each_member's_sign": {"agree": 3, "disagree": 0}, "on_each_pair's_order": {"agree": 3, "disagree": 0}, "mean_difference": -0.32, "mean_absolute_difference_as_percent_of_the_mean_size": 17.4, "mean_absolute_difference_in_changes_between_members_as_percent_of_their_mean_size": 8.0}, "rev-vdW-DF2 against RPA": {"on_each_member's_sign": {"agree": 3, "disagree": 0}, "on_each_pair's_order": {"agree": 3, "disagree": 0}, "mean_difference": 0.0267, "mean_absolute_difference_as_percent_of_the_mean_size": 4.0, "mean_absolute_difference_in_changes_between_members_as_percent_of_their_mean_size": 7.5}, "vdW-DF2 against RPA": {"on_each_member's_sign": {"agree": 3, "disagree": 0}, "on_each_pair's_order": {"agree": 2, "disagree": 1}, "mean_difference": 0.597, "mean_absolute_difference_as_percent_of_the_mean_size": 32.5, "mean_absolute_difference_in_changes_between_members_as_percent_of_their_mean_size": 44.5}}}]}